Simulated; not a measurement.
{"subject": "Diffusion of P along the Σ3 (111)[1-10] symmetric tilt boundary of Ir (fcc)", "series": ["Solutes and the host's own atoms diffusing along the Σ3 (111)[1-10] symmetric tilt boundary of Ir (fcc), in which the moving element changes", "Diffusion of P along grain boundaries of Ir (fcc), in which the boundary changes", "Diffusion of P along the Σ3 (111)[1-10] symmetric tilt boundary of metals, in which the host changes"], "method": "Plane-wave PAW r²SCAN, at a cutoff of 570 eV, with no spin–orbit coupling, zero-point energy, tunnelling or entropy. The periodic cell has 144 sites and one defect, 9.4 Å from its images. Its size is fixed, as are the atoms at its second boundary, 13.3 Å away. The perfect crystal's cell has 108 sites, and meshes that are about as dense. A learned potential proposed the defect's forms and the hops between them, some of several atoms at once, within about 4.5 Å of the boundary. An optimiser of ours then relaxed on r²SCAN's forces the forms that might be lowest, and the forms and saddles of the lowest routes, aiming at 0.03 eV/Å, on 6 k-points and with a Gaussian smearing of 0.25 eV. Those runs had no spin. Hops in which atoms pass from site to site in a ring round the cell were left out. Each relaxed hop was traced from end to end, in steps that move no atom by more than about 1 Å, so a short one may have no points but its ends and its top. No frequencies were calculated. Each energy is a single point on 30 k-points, with a search for lower electronic states, extrapolated from a smearing of 0.15 eV. There the program solves a few k-points and interpolates to the rest, and the search's trials take a coarser mesh. The other methods are such single points on r²SCAN's deciding structures, on 30 k-points, scaled to their own volume of Ir: PBEsol (330 eV, lengths × 0.9959) and RPBE (330 eV, lengths × 1.011). Lengths, charges and moments are r²SCAN's. A route is a chain of hops that carries P on without end, at least partly along the named direction, and its migration barrier is its highest point over that defect's lowest form. A guest and its vacancy or extra atom travel together, within about half the cell's width, so routes on which they part are left out. Each activation energy counts from the lowest state in its own cell, so where the boundary binds the mover it can have a higher one than the crystal and still carry more. An activation energy adds the cost of forming that defect from the lowest state of P in the same cell, with the host's atoms taken from or given to the perfect crystal.", "known_errors": "In random cases without a gap, a second search, twice as hard and on another potential, changed the easiest direction's value by 0.03 eV on average (2% of the mean value), and by over 0.1 eV in 4 of 32, and the other direction's by 0.02 eV on average (1% of the mean value), and by over 0.1 eV in 3 of 32. In tests, mostly of metals' grain boundaries, a new search in a cell of about twice the area changed the easiest direction's value by 0.15 eV on average (8% of the mean value), and by over 0.1 eV in 7 of 12, and the other direction's by 0.13 eV on average (6% of the mean value), and by over 0.1 eV in 3 of 11. One ordered boundary or interface at 0 K isn't a real one, which is more disordered and has many routes.", "lab_check": "This sort missed its lab check, of activation energies in metals. Differences between guests in one metal were off by 0.41 eV, or 148% of their measured size. Differences between metals' self-diffusion were off by 0.50 eV, or 54% of their measured size. Most guests' measurements are of the triple product, which includes segregation, and were compared with the route's top over the guest in the perfect crystal. The median of three of our higher-energy boundaries stood for a polycrystal. Each was taken in its easiest direction, though a real polycrystal needs the harder ones too.", "clean_boundary": {"method": "r²SCAN", "crystal": "fcc", "sigma": 3, "disorientation_deg": 60.0, "excess_volume_A": 0.0, "work_of_separation_J_m2": 4.87, "roomiest_hole_radius_A": 1.93, "roomiest_hole_radius_in_the_bulk_A": 1.92, "repeat_in_coincidence_cells": 1, "found_by": "A search of 3,887 trials on interatomic potentials, ranked by the learned PET-MAD, varied the grains' slide, the boundary's number of atoms and its repeat, at the crystal's composition. r²SCAN relaxed the lowest candidates, and this is the lowest of those that ended soundly, or the simplest that ties with it."}, "in_the_perfect_crystal": [{"defect": "P on a site", "searched": {"PET-MAD": {"starts": 5, "forms": 1}, "r²SCAN": {"forms": 1}}, "forms": [{"form": "A", "P": {"neighbours_A": {"Ir": [2.43, 2.43, 2.43, 2.44]}, "next_atom_beyond_those_A": 2.73, "Voronoi_volume_A3": 14.0, "from_the_nearest_Ir_site_A": 0.44, "Bader_charge_e": 0.17}, "over_the_lowest_form_eV": {"r²SCAN": 0.0}}], "lowest_form_over_the_lowest_state_of_P_here_eV": {"r²SCAN": 0.0, "PBEsol": 0.0, "RPBE": 0.0}}, {"defect": "P in place of Ir, with one Ir vacancy", "searched": {"PET-MAD": {"starts": 20, "forms": 5, "paths": 14}, "r²SCAN": {"forms": 1, "paths": 1}}, "forms": [{"form": "A", "P": {"neighbours_A": {"Ir": [2.29, 2.29, 2.29, 2.29]}, "next_atom_beyond_those_A": 3.05, "Voronoi_volume_A3": 16.6, "from_the_nearest_Ir_site_A": 1.36, "Bader_charge_e": 0.39}, "emptiest_Ir_site_before_it_was_emptied": {"neighbours_A": {"Ir": [2.72, 2.72, 2.72, 2.72, 2.72, 2.72, 2.72, 2.72, 2.72, 2.72, 2.72, 2.72]}, "next_atom_beyond_those_A": 3.84, "Voronoi_volume_A3": 14.2}, "nearest_atom_to_that_site_now_A": 1.36, "P_to_that_A": 1.36, "over_the_lowest_form_eV": {"r²SCAN": 0.0}}], "lowest_form_over_the_lowest_state_of_P_here_eV": {"r²SCAN": 0.58, "PBEsol": 1.0, "RPBE": 0.66}, "main_hops": [{"hop": 1, "between_forms": ["A", "A"], "atoms_that_move_A": [["Ir", 2.6], ["P", 1.36]], "P_at_the_top": {"neighbours_A": {"Ir": [2.22, 2.35, 2.35, 2.35, 2.35]}, "next_atom_beyond_those_A": 2.78, "Voronoi_volume_A3": 12.6, "Bader_charge_e": 0.3}, "top_over_its_two_ends_eV": {"r²SCAN": [1.55, 1.55]}, "top_over_the_lowest_form_eV": {"r²SCAN": 1.55}}], "lowest_route_in_any_direction": {"hops_in_a_repeat": 2, "repeat_A": 2.72, "highest_hop": 1, "migration_barrier_eV": {"r²SCAN": 1.55, "PBEsol": 1.59, "RPBE": 1.4}}}, {"defect": "P as an interstitial, or on a site beside an interstitial Ir atom", "not_calculated": "The learned potential put this defect's forms, and any routes that it found, over 1 eV above another's."}], "at_the_boundary": [{"defect": "P on a site", "searched": {"PET-MAD": {"starts": 17, "forms": 4}, "r²SCAN": {"forms": 4}}, "forms": [{"form": "A", "P": {"height_A": 0.01, "neighbours_A": {"Ir": [2.35, 2.48, 2.51, 2.53, 2.57, 2.71, 2.73, 2.94, 2.96, 2.98, 2.99]}, "next_atom_beyond_those_A": 3.14, "Voronoi_volume_A3": 14.0, "from_the_nearest_Ir_site_A": 0.41, "Bader_charge_e": 0.16}, "over_the_lowest_form_eV": {"r²SCAN": 0.0}}, {"form": "B", "P": {"height_A": 1.81, "neighbours_A": {"Ir": [2.37, 2.38, 2.51, 2.52, 2.53, 2.72, 2.75, 2.94, 2.95, 2.97]}, "next_atom_beyond_those_A": 3.13, "Voronoi_volume_A3": 14.0, "from_the_nearest_Ir_site_A": 0.47, "Bader_charge_e": 0.2}, "over_the_lowest_form_eV": {"r²SCAN": 0.01}}, {"form": "C", "P": {"height_A": 2.5, "neighbours_A": {"Ir": [2.42, 2.43, 2.44, 2.45, 2.7, 2.7, 2.76, 2.78, 3.01, 3.03, 3.06, 3.08]}, "next_atom_beyond_those_A": 3.43, "Voronoi_volume_A3": 13.9, "from_the_nearest_Ir_site_A": 0.42, "Bader_charge_e": 0.18}, "over_the_lowest_form_eV": {"r²SCAN": 0.06}}], "lowest_form_over_the_lowest_state_of_P_here_eV": {"r²SCAN": 0.0, "PBEsol": 0.0, "RPBE": 0.0}}, {"defect": "P in place of Ir, with one Ir vacancy", "searched": {"PET-MAD": {"starts": 59, "forms": 25, "paths": 151}, "r²SCAN": {"forms": 3, "paths": 2, "further_tops_looked_at": 2}}, "forms": [{"form": "A", "P": {"height_A": 0.0, "neighbours_A": {"Ir": [2.24, 2.26, 2.26, 2.44]}, "next_atom_beyond_those_A": 3.02, "Voronoi_volume_A3": 16.6, "from_the_nearest_Ir_site_A": 1.36, "Bader_charge_e": 0.39}, "emptiest_Ir_site_before_it_was_emptied": {"height_A": 0.0, "neighbours_A": {"Ir": [2.72, 2.72, 2.72, 2.72, 2.72, 2.72, 2.73, 2.73, 2.73, 2.73, 2.73, 2.73]}, "next_atom_beyond_those_A": 3.85, "Voronoi_volume_A3": 14.3}, "nearest_atom_to_that_site_now_A": 1.36, "P_to_that_A": 1.36, "over_the_lowest_form_eV": {"r²SCAN": 0.0}}, {"form": "B", "P": {"height_A": 2.24, "neighbours_A": {"Ir": [2.27, 2.27, 2.29, 2.29]}, "next_atom_beyond_those_A": 3.04, "Voronoi_volume_A3": 16.5, "from_the_nearest_Ir_site_A": 1.35, "Bader_charge_e": 0.42}, "emptiest_Ir_site_before_it_was_emptied": {"height_A": 2.23, "neighbours_A": {"Ir": [2.71, 2.71, 2.71, 2.72, 2.72, 2.72, 2.72, 2.72, 2.72, 2.73, 2.73, 2.73]}, "next_atom_beyond_those_A": 3.84, "Voronoi_volume_A3": 14.2}, "nearest_atom_to_that_site_now_A": 1.36, "P_to_that_A": 1.36, "over_the_lowest_form_eV": {"r²SCAN": 0.2}}], "lowest_form_over_the_lowest_state_of_P_here_eV": {"r²SCAN": 0.22, "PBEsol": 0.67, "RPBE": 0.34}, "main_hops": [{"hop": 1, "between_forms": ["B", "B"], "atoms_that_move_A": [["Ir", 2.58], ["P", 1.35]], "P_at_the_top": {"height_A": 1.83, "neighbours_A": {"Ir": [2.22, 2.34, 2.34, 2.35, 2.35]}, "next_atom_beyond_those_A": 2.77, "Voronoi_volume_A3": 12.6, "Bader_charge_e": 0.33}, "top_over_its_two_ends_eV": {"r²SCAN": [1.34, 1.34]}, "top_over_the_lowest_form_eV": {"r²SCAN": 1.54}}, {"hop": 2, "between_forms": ["B", "B"], "atoms_that_move_A": [["Ir", 2.57], ["P", 1.37]], "P_at_the_top": {"height_A": 2.57, "neighbours_A": {"Ir": [2.22, 2.35, 2.35, 2.36, 2.36]}, "next_atom_beyond_those_A": 2.77, "Voronoi_volume_A3": 12.6, "Bader_charge_e": 0.31}, "top_over_its_two_ends_eV": {"r²SCAN": [1.38, 1.38]}, "top_over_the_lowest_form_eV": {"r²SCAN": 1.58}}], "lowest_route_along_[1-10]": {"hops_in_a_repeat": 2, "repeat_A": {"[1-10]": 1.36, "[11-2]": 2.35}, "highest_hop": 2, "migration_barrier_eV": {"r²SCAN": 1.58, "PBEsol": 1.67, "RPBE": 1.47}}, "lowest_route_along_[11-2]": {"hops_in_a_repeat": 2, "repeat_A": {"[1-10]": 1.36, "[11-2]": 2.35}, "highest_hop": 2, "migration_barrier_eV": {"r²SCAN": 1.58, "PBEsol": 1.67, "RPBE": 1.47}}}, {"defect": "P as an interstitial, or on a site beside an interstitial Ir atom", "not_calculated": "The learned potential put this defect's forms, and any routes that it found, over 1 eV above another's."}], "result": {"in the perfect crystal": {"carried_in_r²SCAN_by": "P in place of Ir, with one Ir vacancy", "activation_energy_eV": {"r²SCAN": 2.13, "PBEsol": 2.59, "RPBE": 2.06}}, "along [1-10]": {"carried_in_r²SCAN_by": "P in place of Ir, with one Ir vacancy", "activation_energy_eV": {"r²SCAN": 1.8, "PBEsol": 2.33, "RPBE": 1.81}}, "along [11-2]": {"carried_in_r²SCAN_by": "P in place of Ir, with one Ir vacancy", "activation_energy_eV": {"r²SCAN": 1.8, "PBEsol": 2.33, "RPBE": 1.81}}, "segregation_energy_eV_negative_if_bound": {"r²SCAN": -0.18, "PBEsol": -0.2, "RPBE": -0.18}, "easiest_top_over_the_lowest_state_in_the_perfect_crystal_eV": {"r²SCAN": 1.61, "PBEsol": 2.14, "RPBE": 1.62}, "easiest_direction_less_the_perfect_crystal_eV": {"r²SCAN": -0.33, "PBEsol": -0.25, "RPBE": -0.25}, "agreement": "The methods agree on the sign. In r²SCAN, PBEsol and RPBE the activation energy is lower along the boundary. They span 0.08 eV, or 24% of the largest.", "with_the_segregation_energy_counted": {"about": "That difference plus the segregation energy is the change in the activation energy of the flux of P, while it's dilute and in equilibrium with the perfect crystal. A strongly bound one soon fills its sites, and then gains less.", "easiest_direction_less_the_perfect_crystal_eV": {"r²SCAN": -0.51, "PBEsol": -0.45, "RPBE": -0.43}, "agreement": "The methods agree on the sign. In r²SCAN, PBEsol and RPBE that flux has a lower activation energy along the boundary. They span 0.08 eV, or 16% of the largest."}, "log10_rates": {"about": "The common logarithm of (kT/h) exp(−E/kT), per second, with that activation energy as E. The prefactor is assumed, and entropies and correlation are left out, so it may be off by a few powers of ten.", "at_100_C": {"easiest direction": {"r²SCAN": -11.4, "PBEsol": -18.6, "RPBE": -11.6, "spread": 7.2}, "perfect crystal": {"r²SCAN": -15.9, "PBEsol": -22.1, "RPBE": -14.9, "spread": 7.2}}, "at_400_C": {"easiest direction": {"r²SCAN": -0.3, "PBEsol": -4.3, "RPBE": -0.4, "spread": 4.0}, "perfect crystal": {"r²SCAN": -2.8, "PBEsol": -6.2, "RPBE": -2.3, "spread": 3.9}}}}, "structures": {"of": "P in place of Ir, with one Ir vacancy, at the boundary, relaxed in r²SCAN", "cell_A": [[8.1564, -4.7091, 0.0], [8.1564, 4.7091, 0.0], [0.0, 0.0, 26.646]], "boundary_at_z_A": 13.32, "symbols": "Ir Ir Ir Ir Ir Ir Ir Ir Ir Ir Ir Ir Ir Ir Ir Ir Ir Ir Ir Ir Ir Ir Ir Ir Ir Ir Ir Ir Ir Ir Ir Ir Ir Ir Ir Ir Ir Ir Ir Ir Ir Ir Ir Ir Ir Ir Ir Ir Ir Ir Ir Ir Ir Ir Ir Ir Ir Ir Ir Ir Ir Ir Ir Ir Ir Ir Ir Ir Ir Ir Ir Ir Ir Ir Ir Ir Ir Ir Ir Ir Ir Ir Ir Ir Ir Ir Ir Ir Ir Ir Ir Ir Ir Ir Ir Ir Ir Ir Ir Ir Ir Ir Ir Ir Ir Ir Ir Ir Ir Ir Ir Ir Ir Ir Ir Ir Ir Ir Ir Ir Ir Ir Ir Ir Ir Ir Ir Ir Ir Ir Ir Ir Ir Ir Ir Ir Ir Ir Ir Ir Ir Ir P", "lowest_form_A": [[0.68, 1.18, 0.0], [3.4, 1.18, 0.0], [4.76, 3.53, 0.0], [4.76, -1.18, 0.0], [6.12, 1.18, 0.0], [7.48, 3.53, 0.0], [7.48, -1.18, 0.0], [8.84, 1.18, 0.0], [10.2, 3.53, 0.0], [10.2, -1.18, 0.0], [11.56, 1.18, 0.0], [14.27, 1.18, 0.0], [2.04, 0.39, 2.23], [2.04, 1.96, 4.45], [0.68, 1.18, 6.67], [2.04, 0.4, 8.9], [2.04, 1.91, 11.2], [2.04, 1.91, 15.44], [2.04, 0.4, 17.74], [0.68, 1.18, 19.97], [2.04, 1.96, 22.2], [2.04, 0.39, 24.42], [4.76, 0.39, 2.24], [4.76, 1.96, 4.44], [3.4, 1.18, 6.67], [4.75, 0.4, 8.9], [4.76, 1.96, 11.12], [4.76, 1.96, 15.53], [4.75, 0.4, 17.75], [3.4, 1.18, 19.97], [4.76, 1.96, 22.2], [4.76, 0.39, 24.41], [6.12, 2.75, 2.23], [6.12, 4.32, 4.45], [4.76, 3.53, 6.67], [6.12, 2.74, 8.89], [6.14, 4.32, 11.11], [4.76, 3.52, 13.32], [6.14, 4.32, 15.53], [6.12, 2.74, 17.75], [4.76, 3.53, 19.98], [6.12, 4.31, 22.2], [6.12, 2.75, 24.41], [6.12, -1.96, 2.23], [6.12, -0.4, 4.45], [4.76, -1.18, 6.68], [6.12, -1.96, 8.89], [6.1, -0.39, 11.11], [4.77, -1.16, 13.32], [6.1, -0.4, 15.53], [6.12, -1.96, 17.75], [4.77, -1.18, 19.97], [6.12, -0.4, 22.2], [6.12, -1.96, 24.41], [7.48, 0.39, 2.24], [7.48, 1.96, 4.44], [6.12, 1.18, 6.66], [7.47, 0.39, 8.9], [7.48, 1.96, 11.11], [6.1, 1.16, 13.32], [7.48, 1.96, 15.53], [7.47, 0.39, 17.75], [6.12, 1.18, 19.98], [7.48, 1.96, 22.2], [7.48, 0.39, 24.41], [8.84, 2.75, 2.24], [8.84, 4.32, 4.44], [7.47, 3.53, 6.68], [8.84, 2.74, 8.89], [8.82, 4.31, 11.1], [7.46, 3.54, 13.32], [8.82, 4.31, 15.54], [8.84, 2.74, 17.75], [7.47, 3.53, 19.97], [8.84, 4.32, 22.2], [8.84, 2.75, 24.41], [8.84, -1.96, 2.23], [8.84, -0.39, 4.44], [7.48, -1.18, 6.67], [8.84, -1.96, 8.9], [8.82, -0.41, 11.11], [7.48, -1.2, 13.32], [8.82, -0.41, 15.53], [8.84, -1.96, 17.75], [7.48, -1.18, 19.98], [8.84, -0.39, 22.2], [8.84, -1.96, 24.41], [10.2, 0.39, 2.24], [10.2, 1.96, 4.45], [8.84, 1.18, 6.68], [10.2, 0.38, 8.9], [10.2, 1.95, 11.1], [8.84, 1.19, 13.32], [10.2, 1.95, 15.54], [10.2, 0.38, 17.74], [8.84, 1.18, 19.96], [10.2, 1.96, 22.2], [10.2, 0.39, 24.41], [11.56, 2.75, 2.24], [11.56, 4.32, 4.45], [10.2, 3.54, 6.67], [11.55, 2.74, 8.89], [11.57, 4.31, 11.1], [10.2, 3.6, 13.32], [11.57, 4.31, 15.54], [11.55, 2.74, 17.75], [10.2, 3.54, 19.98], [11.56, 4.32, 22.2], [11.55, 2.75, 24.41], [11.56, -1.96, 2.23], [11.55, -0.39, 4.44], [10.2, -1.18, 6.67], [11.56, -1.96, 8.9], [11.57, -0.41, 11.11], [10.2, -1.14, 13.32], [11.57, -0.42, 15.53], [11.56, -1.96, 17.75], [10.2, -1.18, 19.98], [11.56, -0.39, 22.2], [11.56, -1.96, 24.42], [12.92, 0.39, 2.24], [12.91, 1.96, 4.44], [11.56, 1.18, 6.68], [12.92, 0.39, 8.9], [12.91, 1.96, 11.11], [11.55, 1.19, 13.32], [12.91, 1.96, 15.53], [12.92, 0.39, 17.75], [11.56, 1.18, 19.96], [12.91, 1.96, 22.2], [12.92, 0.39, 24.41], [15.63, 0.39, 2.23], [15.64, 1.96, 4.44], [14.28, 1.18, 6.66], [15.64, 0.4, 8.9], [15.63, 1.96, 11.12], [14.3, 1.17, 13.32], [15.63, 1.96, 15.52], [15.64, 0.4, 17.75], [14.28, 1.18, 19.98], [15.64, 1.96, 22.2], [15.63, 0.39, 24.41], [2.04, 1.13, 13.32]], "top_of_the_easiest_route_A": [[0.68, 1.18, 0.0], [3.4, 1.18, 0.0], [4.76, 3.53, 0.0], [4.76, -1.18, 0.0], [6.12, 1.18, 0.0], [7.48, 3.53, 0.0], [7.48, -1.18, 0.0], [8.84, 1.18, 0.0], [10.2, 3.53, 0.0], [10.2, -1.18, 0.0], [11.56, 1.18, 0.0], [14.27, 1.18, 0.0], [2.03, 0.39, 2.23], [2.03, 1.96, 4.43], [0.67, 1.17, 6.65], [2.06, 0.37, 8.87], [0.7, 1.18, 13.34], [2.06, 1.97, 15.55], [2.06, 0.4, 17.76], [0.69, 1.18, 19.98], [2.05, 1.97, 22.21], [2.04, 0.4, 24.42], [4.75, 0.39, 2.23], [4.75, 1.96, 4.43], [3.39, 1.16, 6.64], [4.76, 0.4, 8.9], [3.44, 1.2, 13.36], [4.79, 1.97, 15.55], [4.77, 0.4, 17.76], [3.41, 1.18, 19.98], [4.77, 1.97, 22.21], [4.76, 0.4, 24.42], [6.11, 2.75, 2.23], [6.11, 4.31, 4.44], [4.75, 3.53, 6.64], [6.09, 2.74, 8.91], [5.98, 4.24, 11.11], [4.78, 3.54, 13.37], [6.15, 4.34, 15.57], [6.13, 2.76, 17.76], [4.77, 3.54, 19.99], [6.13, 4.32, 22.21], [6.12, 2.75, 24.42], [6.11, -1.97, 2.23], [6.11, -0.4, 4.43], [4.75, -1.18, 6.67], [6.1, -1.97, 8.9], [6.12, -0.37, 11.11], [4.78, -1.15, 13.32], [6.14, -0.38, 15.55], [6.13, -1.95, 17.76], [4.77, -1.17, 19.99], [6.12, -0.39, 22.21], [6.12, -1.96, 24.42], [7.47, 0.39, 2.23], [7.48, 1.95, 4.44], [6.1, 1.17, 6.66], [7.46, 0.4, 8.9], [7.42, 1.93, 11.1], [6.13, 1.19, 13.31], [7.5, 1.97, 15.55], [7.49, 0.4, 17.77], [6.13, 1.18, 19.99], [7.48, 1.97, 22.21], [7.48, 0.4, 24.42], [8.83, 2.74, 2.23], [8.82, 4.31, 4.45], [7.46, 3.53, 6.68], [8.82, 2.74, 8.9], [8.85, 4.31, 11.11], [7.48, 3.53, 13.3], [8.85, 4.32, 15.55], [8.85, 2.76, 17.76], [7.49, 3.54, 19.99], [8.85, 4.32, 22.21], [8.84, 2.75, 24.42], [8.83, -1.97, 2.23], [8.82, -0.4, 4.43], [7.45, -1.17, 6.64], [8.83, -1.94, 8.87], [8.94, -0.37, 11.11], [7.52, -1.17, 13.33], [8.85, -0.38, 15.55], [8.85, -1.95, 17.76], [7.49, -1.17, 19.99], [8.85, -0.39, 22.21], [8.84, -1.96, 24.42], [10.19, 0.39, 2.23], [10.19, 1.96, 4.43], [8.83, 1.17, 6.67], [10.2, 0.39, 8.9], [10.22, 1.95, 11.11], [8.87, 1.18, 13.32], [10.22, 1.98, 15.55], [10.21, 0.4, 17.76], [8.85, 1.18, 19.99], [10.2, 1.97, 22.21], [10.2, 0.4, 24.42], [11.55, 2.74, 2.23], [11.54, 4.31, 4.43], [10.19, 3.51, 6.64], [11.55, 2.73, 8.9], [11.63, 4.39, 11.11], [10.22, 3.56, 13.33], [11.58, 4.32, 15.55], [11.57, 2.75, 17.77], [10.21, 3.54, 19.99], [11.56, 4.32, 22.21], [11.56, 2.75, 24.42], [11.55, -1.97, 2.23], [11.55, -0.39, 4.43], [10.18, -1.18, 6.64], [11.56, -1.96, 8.77], [11.66, -1.9, 11.26], [10.24, -1.16, 13.36], [11.58, -0.37, 15.55], [11.57, -1.95, 17.76], [10.21, -1.17, 19.98], [11.56, -0.39, 22.21], [11.56, -1.96, 24.42], [12.91, 0.39, 2.23], [12.9, 1.97, 4.44], [11.55, 1.17, 6.66], [12.9, 0.37, 8.91], [12.86, 1.92, 11.1], [11.57, 1.18, 13.31], [12.93, 1.98, 15.55], [12.93, 0.4, 17.76], [11.57, 1.18, 19.99], [12.92, 1.97, 22.21], [12.92, 0.4, 24.42], [15.63, 0.39, 2.23], [15.62, 1.95, 4.45], [14.26, 1.17, 6.68], [15.6, 0.38, 8.9], [15.64, 1.97, 11.11], [14.27, 1.18, 13.3], [15.65, 1.97, 15.55], [15.65, 0.4, 17.77], [14.29, 1.18, 19.99], [15.64, 1.97, 22.21], [15.64, 0.4, 24.42], [1.63, 1.72, 10.75]]}, "run_times": ["search for forms and paths on the learned potential PET-MAD, 11 runs (107 to 144 atoms): 2 to 1,238 s each on 8 vCPUs (AMD EPYC, Intel Xeon).", "search for forms and paths on the learned potential PET-MAD, 2 runs (143 to 145 atoms): 891 to 1,017 s each on 16 vCPUs (Intel Xeon).", "force constants on the learned potential PET-MAD, from which DFT's optimiser starts, 5 runs (143 to 144 atoms): 44 to 73 s each on 8 vCPUs (AMD EPYC, Intel Xeon).", "r²SCAN relaxations of forms, paths and saddles in the DFT code, 6 runs (143 to 144 atoms): 12 to 89 s each on one H100.", "r²SCAN single point, with a search for lower electronic states, in the DFT code, 8 runs (108 to 144 atoms): 42 to 72 s each on one H100.", "PBEsol stresses of the perfect crystal, for its lattice, in the DFT code (1 atoms): 5 s on 16 vCPUs (AMD EPYC).", "PBEsol single point, with a search for lower electronic states, in the DFT code, 5 runs (143 to 144 atoms): 24 to 33 s each on one H100.", "RPBE stresses of the perfect crystal, for its lattice, in the DFT code (1 atoms): 5 s on 16 vCPUs (AMD EPYC).", "RPBE single point, with a search for lower electronic states, in the DFT code, 5 runs (143 to 144 atoms): 26 to 38 s each on one H100.", "r²SCAN single point, with a search for lower electronic states, in the DFT code, 2 runs (108 to 144 atoms): 49 to 61 s each on one H200.", "PBEsol single point, with a search for lower electronic states, in the DFT code (144 atoms): 27 s on one H200.", "RPBE single point, with a search for lower electronic states, in the DFT code (144 atoms): 25 s on one H200.", "r²SCAN relaxations of forms, paths and saddles in the DFT code, 3 runs (107 to 108 atoms): 422 to 1,919 s each on 8 vCPUs (Intel Xeon).", "PBEsol single point, with a search for lower electronic states, in the DFT code, 4 runs (107 to 108 atoms): 141 to 269 s each on 8 vCPUs (AMD EPYC, AMD EPYC 9755).", "RPBE single point, with a search for lower electronic states, in the DFT code, 4 runs (107 to 108 atoms): 148 to 576 s each on 8 vCPUs (AMD EPYC, Intel Xeon).", "r²SCAN single point, with a search for lower electronic states, in the DFT code, 2 runs (107 atoms): 363 to 620 s each on 16 vCPUs (AMD EPYC)."]}